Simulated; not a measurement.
{"subject": "a clean grain boundary", "material": "ZrN (rock salt)", "boundary": "Σ3 (22-1)/(001)[1-10] asymmetric tilt boundary", "method": "Plane-wave PAW DFT in our DFT code, at 0 K, without vibrations or spin–orbit coupling. The cell is a periodic bicrystal of 128 atoms, with two equivalent boundaries about 13 Å apart. r²SCAN relaxed its atoms (to 0.01 eV/Å, from a shaken start in place of the program's test for saddles) and its third vector, with the other two held at r²SCAN's bulk lattice. The boundary's energy is the bicrystal's excess over the perfect crystal, on the same k-points in the plane. The work of separation is the energy to part one boundary into two faces in the same repeat, so it has no plastic work and no larger reconstruction. The faces are as the cut leaves them, and may keep part of the boundary. r²SCAN relaxed the faces on a coarser mesh, and their energy is on the bicrystal's. The values in PBEsol and RPBE are single points on r²SCAN's structures, scaled evenly to each method's own bulk volume. The bicrystal's mesh has 60 k-points, a Gaussian smearing of 0.15 eV is extrapolated to none, and the smooth cutoff's middle is 510 eV in r²SCAN, 480 eV in PBEsol and 480 eV in RPBE. The search for lower electronic states was on for these energies.", "search": "Potentials only proposed the structures. 3,345 trials, many with annealing, varied the grains' slide and the boundary's number of atoms, in repeats of up to 2 coincidence cells, at the crystal's own composition. Most ran on the learned potential NEP89, and the learned potential PET-MAD ranked the best. The first two searches, which were independent, did not end on the same energy. r²SCAN relaxed 5 candidates, and this is the lowest that ended soundly, or the simplest within 0.003 J/m² plus 0.7% of it. The cut is the weakest that the potential found among 107 flat and wavy ones, with the two weakest compared in r²SCAN.", "lab_check": "Our energies of conducting compounds' boundaries have no lab check, as we found no usable measurement.", "our_tests": "These are of samples from all our crystals. Of 62 boundaries searched again, about three times as long and from other seeds, 4 fell by 3 to 5% in energy and no other by over 1%. In 30, grains 1.7 times as thick changed the energy by 1.3% on average (at most 6.5%), and the excess volume by 0.03 Å (10% of its mean). Relaxing 13 again, with no symmetry and the program's own tolerances and test for saddles, left 12 within 0.5%, while one grain of the other transformed. On six, VASP's r²SCAN was within 3% of our DFT code's in the work of separation, and in the energy within 4%, or 0.003 J/m² for a twin of 0.02.", "doubts": ["Its work of separation is an upper bound, as a larger repeat or a further search may find a weaker cut.", "Some of these results are doubtful; see the notes after them."], "geometry": {"disorientation_deg": 60.0, "lower_grain's_directions": {"x": "[1-10]", "y": "[-1-1-4]"}, "r²SCAN_lattice_constants_A": [4.586, 4.586, 4.586], "in_series": ["the misorientation of the (111) twin, on other planes through [1-10], at 54.7° (the plane's inclination to (111))"]}, "boundary_energy_J_m2": {"r²SCAN": 1.766, "PBEsol": 2.087, "RPBE": 1.592}, "r²SCAN_plain_faces": {"about": "r²SCAN relaxed the perfect crystal's slab, 14 Å thick or more and in its smallest repeat, at the flat cut on this plane that the potential found weakest. Where the grains' planes differ, it's the mean of their two slabs. The work to those faces is the work of that cleaving less the boundary's energy.", "work_of_cleaving_the_perfect_crystal_J_m2": 4.17, "work_of_separation_to_those_faces_J_m2": 2.4}, "r²SCAN_form": {"about": "A bond joins unlike atoms within 2.87 Å, so any between like atoms go uncounted. An atom is disturbed if its nearest shells, of twelve or more atoms, lie, as a root mean square, over a tenth of the shortest bond from their places in either grain. A hole's radius is the distance from its middle to the nearest nucleus. Counts are for one boundary.", "excess_volume_A3_per_A2": 0.63, "repeat_in_coincidence_cells": 2, "repeat's_area_A2": 63.1, "the_boundary's_plane_is": "no mirror or glide plane", "disturbed_atoms_per_nm2": 63.4, "net_bonds_missing_per_nm2": 19.0, "bonds_cut_in_separation_per_nm2": 15.9, "shortest_distances_A": {"bicrystal": {"N–N": 2.79, "N–Zr": 2.15, "Zr–Zr": 3.05}, "bulk": {"N–N": 3.24, "N–Zr": 2.29, "Zr–Zr": 3.24}}, "roomiest_hole's_radius_A": {"bicrystal": 2.21, "bulk": 1.99}}, "r²SCAN_sites": {"about": "The 12 most disturbed of the boundary's unlike sites, and then the bulk's.", "columns": ["element", "height_over_the_boundary_A", "in_each_repeat", "bonds", "shortest_bond_A", "mean_bond_A", "voronoi_volume_A3", "bader_charge_e"], "rows": [["N", 0.0, 2, 4, 2.15, 2.16, 14.2, -1.8], ["N", 0.72, 1, 5, 2.2, 2.25, 13.5, -1.86], ["Zr", -0.07, 1, 5, 2.3, 2.31, 14.6, 1.48], ["Zr", -0.04, 1, 6, 2.29, 2.31, 12.6, 1.84], ["N", -0.04, 2, 5, 2.16, 2.27, 13.5, -1.83], ["Zr", -0.11, 1, 5, 2.18, 2.25, 13.5, 2.12], ["Zr", -1.31, 1, 5, 2.16, 2.26, 13.5, 2.11], ["N", 2.31, 1, 5, 2.21, 2.26, 13.8, -1.91], ["Zr", -0.72, 2, 5, 2.17, 2.24, 13.6, 1.94], ["Zr", 2.15, 2, 5, 2.15, 2.26, 13.8, 1.9], ["N", -1.54, 2, 6, 2.24, 2.29, 11.9, -1.93], ["Zr", -2.26, 2, 5, 2.23, 2.29, 13.8, 1.55], ["Zr", "bulk", null, 6, 2.29, 2.29, 12.1, 1.98], ["N", "bulk", null, 6, 2.29, 2.29, 12.1, -1.98]]}, "r²SCAN_other_forms": [{"repeat_in_coincidence_cells": 1, "boundary_energy_J_m2": 1.841, "excess_volume_A3_per_A2": 0.71}, {"repeat_in_coincidence_cells": 1, "boundary_energy_J_m2": 1.876, "excess_volume_A3_per_A2": 0.71}], "r²SCAN_structure": {"about": "The relaxed bicrystal, in Cartesian Å. One boundary lies at z = 12.86, and the other at about 1.", "cell": [[6.485, 0.0, 0.0], [0.0, 9.728, 0.0], [0.0, 1.777, 25.71]], "atoms": ["N 1.62 0.11 0.07", "N 3.25 7.12 0.79", "N 6.48 7.12 0.79", "N 3.20 3.97 0.83", "N 0.04 3.97 0.83", "Zr 1.62 2.27 0.83", "Zr 4.86 2.38 0.86", "Zr 1.62 5.67 0.89", "Zr 0.10 9.17 1.51", "Zr 3.14 9.17 1.51", "Zr 4.86 6.53 2.09", "N 6.48 1.60 2.33", "N 3.25 1.60 2.33", "N 4.86 8.59 2.94", "N 1.62 8.78 3.02", "Zr 0.00 3.81 3.05", "Zr 3.24 3.81 3.05", "N 3.30 5.95 3.77", "N 6.43 5.95 3.77", "Zr 4.86 1.09 3.79", "Zr 1.62 1.16 3.80", "Zr 3.23 8.05 4.46", "Zr 0.01 8.05 4.46", "N 4.86 3.24 4.60", "N 1.62 3.27 4.60", "Zr 1.62 5.45 5.17", "Zr 4.86 5.38 5.30", "N 6.48 0.54 5.30", "N 3.25 0.54 5.30", "N 4.86 7.57 6.02", "N 1.62 7.57 6.04", "Zr 3.24 2.72 6.10", "Zr 6.48 2.72 6.10", "Zr 1.62 9.73 6.81", "N 3.24 4.86 6.82", "N 0.00 4.86 6.82", "Zr 4.86 9.72 6.83", "Zr 3.24 7.01 7.55", "Zr 0.00 7.01 7.55", "N 4.86 2.16 7.60", "N 1.62 2.16 7.62", "N 0.00 9.19 8.34", "N 3.24 9.19 8.34", "Zr 1.62 4.35 8.34", "Zr 4.86 4.28 8.47", "N 4.86 6.46 9.04", "N 1.62 6.49 9.04", "Zr 3.25 1.68 9.18", "Zr 6.47 1.68 9.18", "Zr 4.86 8.57 9.84", "Zr 1.62 8.64 9.85", "N 3.19 3.78 9.87", "N 0.05 3.78 9.87", "Zr 6.48 5.92 10.60", "Zr 3.24 5.92 10.60", "N 4.86 0.95 10.62", "N 1.62 1.14 10.70", "N 0.01 8.13 11.31", "N 3.24 8.13 11.31", "Zr 1.62 3.20 11.55", "Zr 6.39 10.29 12.14", "Zr 3.34 10.29 12.14", "Zr 4.86 4.05 12.75", "Zr 1.62 7.35 12.79", "Zr 4.86 7.46 12.81", "N 3.28 5.76 12.82", "N 6.45 5.76 12.82", "N 3.24 2.61 12.85", "N 0.00 2.61 12.85", "N 4.86 9.61 13.57", "N 4.86 4.12 14.97", "Zr 0.01 5.73 14.98", "Zr 3.23 5.73 14.98", "Zr 0.09 2.54 15.00", "Zr 3.15 2.54 15.00", "Zr 6.47 9.02 15.07", "Zr 3.25 9.02 15.07", "N 1.62 7.39 15.10", "N 4.86 7.29 15.11", "N 1.62 10.67 15.16", "N 1.62 4.11 15.20", "Zr 4.86 7.39 17.35", "Zr 1.62 7.36 17.35", "N 6.48 5.75 17.36", "N 3.24 5.75 17.36", "Zr 4.86 4.13 17.36", "N 0.02 8.99 17.37", "N 3.22 8.99 17.37", "N 0.01 2.52 17.37", "N 3.23 2.52 17.37", "Zr 1.62 10.61 17.38", "Zr 4.86 10.64 17.42", "Zr 1.62 4.11 17.43", "N 4.86 7.36 19.63", "N 1.62 10.62 19.67", "N 4.86 4.13 19.67", "Zr 0.00 8.99 19.68", "Zr 3.24 8.99 19.68", "Zr 0.00 5.75 19.68", "Zr 3.24 5.75 19.68", "Zr 6.48 2.51 19.68", "Zr 3.25 2.51 19.68", "N 1.62 7.37 19.68", "N 4.86 10.62 19.68", "N 1.62 4.15 19.72", "Zr 4.86 7.39 21.92", "Zr 1.62 10.59 21.94", "Zr 4.86 10.62 21.98", "N 6.48 8.98 21.98", "N 3.25 8.98 21.98", "N 6.47 2.52 21.99", "N 3.26 2.52 21.99", "Zr 1.62 7.38 21.99", "N 0.00 5.76 21.99", "N 3.24 5.76 21.99", "Zr 4.86 4.14 22.00", "Zr 1.62 4.12 22.00", "N 4.86 7.40 24.15", "N 4.86 10.57 24.19", "N 1.62 4.22 24.24", "N 4.86 4.12 24.25", "Zr 0.01 2.48 24.28", "Zr 3.23 2.48 24.28", "Zr 6.39 8.96 24.35", "Zr 3.34 8.96 24.35", "Zr 6.47 5.78 24.38", "Zr 3.26 5.78 24.38", "N 1.62 7.39 24.39"]}, "notes_on_the_results": {"doubts": ["Few or none of the search's random starts led straight to this form, so a lower one may well exist.", "In r²SCAN the cleaved cell is spin-polarised."]}, "run_times": ["search for the boundary's low forms, on the learned potential NEP89 (in LAMMPS) and the learned potential PET-MAD, 4 runs: 718 to 1,040 s each on 16 vCPUs (AMD EPYC).", "r²SCAN relaxation of the bulk, in our DFT code (2 atoms): 17 s on 16 vCPUs (AMD EPYC).", "r²SCAN relaxation of one form of the boundary, with single points of it and of the perfect crystal, in our DFT code, 5 runs (64 to 128 atoms): 547 to 856 s each on 16 vCPUs (Intel Xeon 6975P-C).", "r²SCAN single points of the bicrystal and the perfect crystal, in our DFT code (128 atoms): 998 s on 32 vCPUs (AMD EPYC).", "search for the weakest cut, on the learned potential PET-MAD (128 atoms): 256 s on 16 vCPUs (AMD EPYC).", "r²SCAN relaxation and single point of the cleaved cell, in our DFT code, 2 runs (128 atoms): 2,854 to 4,082 s each on 32 vCPUs (AMD EPYC, AMD EPYC 9755).", "PBEsol relaxation of the bulk, in our DFT code (2 atoms): 16 s on 16 vCPUs (AMD EPYC).", "PBEsol single points of the bicrystal and the perfect crystal, in our DFT code (128 atoms): 27 s on one H100.", "PBEsol single point of the cleaved cell, in our DFT code (128 atoms): 28 s on one H100.", "RPBE relaxation of the bulk, in our DFT code (2 atoms): 15 s on 16 vCPUs (AMD EPYC).", "RPBE single points of the bicrystal and the perfect crystal, in our DFT code (128 atoms): 28 s on one H100.", "RPBE single point of the cleaved cell, in our DFT code (128 atoms): 27 s on one H100.", "r²SCAN single points of the bicrystal and the perfect crystal, in our DFT code, 2 runs (78 atoms): 104 to 116 s each on one H100.", "search for the perfect crystal's weakest flat cut, on the learned potential PET-MAD (38 atoms): 30 s on 8 vCPUs (AMD EPYC).", "r²SCAN relaxation and single point of the cleaved cell, in our DFT code (38 atoms): 52 s on one H100.", "r²SCAN relaxation and single point of the cleaved cell, in our DFT code (14 atoms): 152 s on 8 vCPUs (Intel Xeon)."]}